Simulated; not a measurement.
{"material": "I4₁/a BaAu₂O₄(100) on 4H SiC(10-10)", "family": "junctions of semiconductors and insulators", "design": {"substrate": "SiC 4H", "film": "BaAu2O4", "fit": 1}, "method": "One abrupt interface between two stoichiometric slabs in vacuum, at 0 K, with the film strained to the substrate. Indices are on the axes of each space group's standard setting. Each crystal was relaxed beforehand in r²SCAN+rVV10 in VASP. The learned potential PET-MAD ranked its faces and endings, and with D3 chose the arrangement, and but for magnetic metals and some other magnets set the film's thinning and inner displacements and each slab's far face, which DFT holds as they are. r²SCAN+rVV10 in our DFT code (PAW, 480 eV, dipole correction) relaxed up to 6 Å on each side of the interface, and the same atoms of each slab alone, for up to three pairs of endings. The values are those of the pair with the highest work of separation less the cost of its two cuts, which is the potential's less what the bare slabs gain in DFT. Band edges are those of the unstrained bulk crystals in HSE06, plus any spin–orbit shift from r²SCAN in VASP, lined up by the atoms' potentials in each slab's middle, and followed to the interface along any field there.", "check_against_measurements": {"summary": "The valence offsets were compared with published measurements on 103 pairs, whatever face was measured, and the conduction offsets on 40, many of them derived from measured gaps. They were 0.91 and 0.93 eV off (root mean square). Half of the valence offsets were within 0.38 eV, but 19 missed by over 1 eV, and the worst by 3.9 eV. Sorted afterwards, those with a face that is said to be made neutral by a partly filled plane, or with a warning of a field, did no better than predicting no change, and those with a gap of over 6 eV were about 1.2 eV off. The work and the dipole are unchecked. About a fifth of the library was added after this comparison: most of its magnets, ordered alloys and semimetals, every crystal of over 24 atoms, and those with Pr, Nd or a noble gas.", "properties": {"valence offset": {"bar": "missed, with a mean error in a change of 0.92 eV, against a bar of 0.35 and 1.76 for predicting no change", "least_change_taken_as_resolved": "0.95 eV"}, "conduction offset": {"bar": "missed, with a mean error in a change of 0.70 eV, against a bar of 0.35 and 1.42 for predicting no change", "least_change_taken_as_resolved": "0.95 eV"}}}, "known_limit": "Our DFT code often warns that a k-mesh, which is shifted off Γ, lacks the crystal's symmetry. For 107 bulk crystals with that warning, the HSE06 gaps were within 0.1 eV of VASP's. Its effect on the slabs is untested.", "warnings": ["Nothing tests how far the two crystals would react in time, or whether this interface could be grown. Other faces, endings or oxygen contents can give very different values."], "caution": "Some of these results are doubtful; see the notes after them.", "substrate": {"formula": "SiC", "space_group": "P6_3mc (4H)", "lattice_lengths_A": [3.074, 3.074, 10.063], "face": "(10-10)", "cells_in_the_ending": 1, "outer_planes_before_relaxing": "SiC, Si₂C₂ at 0.9 Å, SiC at 1.8 Å, SiC at 2.7 Å", "on_the_relaxed_bare_face": "each element's outermost atom lies at a depth of 0.0 Å for C and 0.1 Å for Si", "hse06_gap_eV": 3.14, "r2scan_rvv10_gap_without_spin_orbit_coupling_eV": 2.57, "spin_orbit_coupling_included": false, "bare_ionisation_energy_eV": 6.4, "bare_electron_affinity_eV": 3.25}, "film": {"formula": "BaAu2O4", "space_group": "I4_1/a", "lattice_lengths_A": [6.426, 6.426, 10.284], "face": "(100)", "cells_in_the_ending": 1, "outer_planes_before_relaxing": "O, AuO₂ at 0.7 Å, O at 1.3 Å, Ba₂Au₂ at 2.3 Å (the cut goes through a plane of O₂, and leaves it partly filled, with O)", "on_the_relaxed_bare_face": "each element's outermost atom lies at a depth of 0.0 Å for O, 0.1 Å for Au and 1.4 Å for Ba", "note": "The lattice lengths are the unstrained crystal's, and the bare levels the strained film's.", "hse06_gap_eV": 3.01, "r2scan_rvv10_gap_without_spin_orbit_coupling_eV": 1.83, "spin_orbit_coupling_included": true, "bare_ionisation_energy_eV": 7.53, "bare_electron_affinity_eV": 4.52}, "fit": "1 cell of BaAu₂O₄(100) on 2 of SiC(10-10), with [010] along [1-210], in 61.9 Å² and 196 atoms; the film is strained by −2.1% and −4.3% in the plane and +4.4% along its normal", "values": {"valence_offset_eV": -0.7, "conduction_offset_eV": -0.84, "work_of_separation_J_per_m2": 4.43, "shortest_distance_across_A": 1.61, "interface_dipole_eV": 0.43, "alignment": "staggered (type II), with the lower conduction edge in BaAu₂O₄ and the higher valence edge in SiC"}, "standard_errors": {"valence_offset_eV": 0.05, "conduction_offset_eV": 0.05, "interface_dipole_eV": 0.05}, "definitions": {"valence_offset_eV": "The film's valence edge less the substrate's.", "conduction_offset_eV": "The film's conduction edge less the substrate's.", "work_of_separation_J_per_m2": "The energy to part the interface into two relaxed slabs, with the film still strained.", "shortest_distance_across_A": "The shortest distance between an atom of the substrate and one of the film.", "interface_dipole_eV": "How far joining raises the film's levels against the substrate's, from where a common vacuum level puts them.", "standard_errors": "Rough allowances for tied endings, a field in a slab, charge in r²SCAN's bands or a semimetal's gap on the k-mesh. They aren't statistical, and leave out the method's own error."}, "search": ["the learned potential PET-MAD, with D3's dispersion, relaxed 48 placings of 3 pairs of endings, and has a work of separation of 4.69 J/m² for this one", "SiC ends, before relaxing and in one cell of its face, in SiC, Si₂C₂ at 0.9 Å, SiC at 1.8 Å, SiC at 2.7 Å", "BaAu₂O₄ ends, before relaxing and in one cell of its face, in O, AuO₂ at 0.7 Å, O at 1.3 Å, Ba₂Au₂ at 2.3 Å (the cut goes through a plane of O₂, and leaves it partly filled, with O)"], "other_endings": ["in the same DFT with BaAu₂O₄ ending in AuO₂, O₂ at 0.8 Å, Ba₂Au₂ at 1.7 Å, O₂ at 2.7 Å (the cut goes through a plane of Au₂O₄, and leaves it partly filled, with AuO₂), which ranks 0.15 J/m² behind: valence offset −0.74 eV, conduction offset −0.88 eV, dipole −0.06 eV and work of separation 4.18 J/m², with a bare ionisation energy of 7.07 eV for BaAu₂O₄ and O–C nearest across (its joined cell's furthest atom, of O, moved 1.37 Å; less sure, for a field in a slab, next to no gap in the joined cell, states deep in a bare slab's gap, a rearranged joined cell and the start of a reaction or of mixing)", "in the same DFT with BaAu₂O₄ ending in AuO₂, O₂ at 0.8 Å, Ba₂Au₂ at 1.7 Å, O₂ at 2.7 Å (the cut goes through a plane of Au₂O₄, and leaves it partly filled, with AuO₂), which ranks 0.39 J/m² behind: valence offset −0.73 eV, conduction offset −0.86 eV, dipole −0.23 eV and work of separation 4.00 J/m², with a bare ionisation energy of 6.89 eV for BaAu₂O₄ and O–Si nearest across (its joined cell's furthest atom, of O, moved 1.47 Å; less sure, for a field in a slab, next to no gap in the joined cell, states deep in a bare slab's gap, a rearranged joined cell, a rearranged bare slab and the start of a reaction or of mixing)"], "bonding": "shortest distance across 1.61 Å (O–Si, the film's atom first); contacts within 1.17 times their covalent radii and 0.7 Å of both atoms' shortest: O–Si 6.5 per nm² at 1.61–1.65 Å, Au–C 3.2 per nm² at 2.15–2.20 Å, Ba–C 1.6 per nm² at 2.76 Å, Ba–Si 1.6 per nm² at 3.41 Å", "structure": {"cell_A": [[6.148, 0.0, 0.0], [0.0, 10.063, 0.0], [0.0, 0.0, 51.84]], "symbols": "Si C Si Si C C Si C Si C Si Si C C Si C Si C Si Si C C Si C Si C Si Si C C Si C Si C Si Si C C Si C Si C Si Si C C Si C Si C Si Si C C Si C Si C Si Si C C Si C Si C Si Si C C Si C Si C Si Si C C Si C Si C Si Si C C Si C Si C Si Si C C Si C Si C Si Si C C Si C Si C Si Si C C Si C O O Au O O Ba Ba Au Au O O O O Au Au O O O O Ba Ba Au Au O O O O Au Au O O O O Ba Ba Au Au O O O O Au Au O O O O Ba Ba Au Au O O O O Au Au O O O O Ba Ba Au Au O O O O Au Au O O O O Ba Ba Au Au O O Au O O", "substrate_atoms": 112, "positions_from_the_learned_potential_A": [[1.54, 2.4, 6.74], [1.54, 0.69, 6.67], [3.07, 9.98, 7.28], [3.07, 5.07, 7.59], [3.07, 8.19, 7.52], [3.07, 3.26, 7.29], [1.54, 7.62, 8.25], [1.54, 5.69, 8.33], [0.0, 2.47, 9.24], [6.15, 0.63, 9.2], [1.54, 0.0, 10.07], [1.54, 5.05, 10.13], [1.54, 8.18, 10.11], [1.54, 3.17, 10.06], [3.07, 7.58, 10.97], [3.07, 5.66, 10.98], [1.54, 2.52, 11.87], [1.54, 0.62, 11.87], [3.07, 0.0, 12.75], [3.07, 5.03, 12.75], [3.07, 8.18, 12.75], [3.07, 3.15, 12.75], [1.54, 7.55, 13.64], [1.54, 5.66, 13.64], [0.0, 2.52, 14.53], [0.0, 0.62, 14.53], [1.54, 0.0, 15.42], [1.54, 5.03, 15.42], [1.54, 8.18, 15.42], [1.54, 3.15, 15.42], [3.07, 7.55, 16.3], [3.07, 5.66, 16.3], [1.54, 2.52, 17.19], [1.54, 0.62, 17.19], [3.07, 0.0, 18.08], [3.07, 5.03, 18.08], [3.07, 8.18, 18.08], [3.07, 3.15, 18.08], [1.54, 7.55, 18.96], [1.54, 5.66, 18.96], [0.0, 2.52, 19.85], [6.14, 0.62, 19.84], [1.52, 0.01, 20.75], [1.54, 5.03, 20.77], [1.54, 8.19, 20.72], [1.53, 3.14, 20.72], [3.09, 7.54, 21.61], [3.09, 5.67, 21.64], [1.55, 2.51, 22.56], [1.5, 0.62, 22.51], [6.08, 0.1, 23.44], [0.01, 4.97, 23.5], [0.03, 8.24, 23.39], [6.13, 3.19, 23.19], [1.57, 7.52, 24.21], [1.56, 5.65, 24.27], [4.61, 2.4, 6.74], [4.61, 0.69, 6.67], [6.15, 9.98, 7.28], [6.15, 5.07, 7.59], [6.15, 8.19, 7.52], [6.15, 3.26, 7.29], [4.61, 7.62, 8.25], [4.61, 5.69, 8.33], [3.07, 2.47, 9.24], [3.07, 0.63, 9.2], [4.61, 0.0, 10.07], [4.61, 5.05, 10.13], [4.61, 8.18, 10.11], [4.61, 3.17, 10.06], [6.15, 7.58, 10.97], [6.15, 5.66, 10.98], [4.61, 2.52, 11.87], [4.61, 0.62, 11.87], [6.15, 0.0, 12.75], [6.15, 5.03, 12.75], [6.15, 8.18, 12.75], [6.15, 3.15, 12.75], [4.61, 7.55, 13.64], [4.61, 5.66, 13.64], [3.07, 2.52, 14.53], [3.07, 0.62, 14.53], [4.61, 0.0, 15.42], [4.61, 5.03, 15.42], [4.61, 8.18, 15.42], [4.61, 3.15, 15.42], [6.15, 7.55, 16.3], [6.15, 5.66, 16.3], [4.61, 2.52, 17.19], [4.61, 0.62, 17.19], [6.15, 0.0, 18.08], [6.15, 5.03, 18.08], [6.15, 8.18, 18.08], [6.15, 3.15, 18.08], [4.61, 7.55, 18.96], [4.61, 5.66, 18.96], [3.07, 2.52, 19.85], [3.06, 0.62, 19.84], [4.59, 0.01, 20.74], [4.62, 5.04, 20.76], [4.62, 8.18, 20.72], [4.61, 3.15, 20.69], [0.02, 7.56, 21.63], [0.01, 5.67, 21.65], [4.58, 2.51, 22.5], [4.55, 0.62, 22.49], [3.02, 10.06, 23.41], [3.09, 4.99, 23.46], [3.1, 8.18, 23.36], [3.08, 3.19, 23.24], [4.65, 7.53, 24.19], [4.64, 5.66, 24.32], [4.85, 5.01, 45.17], [4.75, 2.13, 45.14], [6.14, 3.58, 45.06], [1.27, 5.03, 45.0], [1.46, 2.23, 44.84], [0.03, 6.78, 43.77], [3.12, 4.1, 43.69], [1.48, 0.67, 43.68], [4.52, 0.91, 43.65], [1.53, 8.89, 42.86], [4.64, 2.36, 42.26], [2.18, 6.41, 42.04], [5.44, 4.87, 41.95], [3.18, 8.12, 42.05], [0.22, 3.13, 41.77], [4.23, 9.81, 42.01], [1.14, 1.36, 41.73], [4.86, 7.36, 41.25], [1.92, 3.9, 41.12], [3.28, 1.83, 40.14], [0.2, 9.33, 40.32], [4.82, 5.65, 40.23], [1.77, 5.66, 40.23], [4.74, 3.91, 39.25], [1.66, 7.39, 39.24], [5.48, 1.38, 38.61], [2.41, 9.92, 38.61], [0.28, 3.13, 38.53], [3.35, 8.17, 38.53], [1.22, 4.89, 38.45], [4.29, 6.41, 38.45], [1.97, 2.35, 37.82], [5.04, 8.95, 37.82], [0.28, 6.91, 36.86], [3.35, 4.39, 36.86], [1.81, 0.62, 36.86], [4.89, 0.62, 36.85], [1.66, 8.94, 35.89], [4.73, 2.36, 35.89], [2.41, 6.41, 35.26], [5.48, 4.89, 35.26], [3.35, 8.16, 35.18], [0.28, 3.13, 35.18], [4.29, 9.92, 35.1], [1.21, 1.38, 35.1], [5.04, 7.38, 34.47], [1.97, 3.92, 34.47], [3.35, 1.88, 33.5], [0.28, 9.42, 33.5], [4.88, 5.65, 33.5], [1.82, 5.65, 33.5], [4.74, 3.91, 32.54], [1.66, 7.39, 32.53], [5.48, 1.38, 31.91], [2.41, 9.92, 31.91], [0.28, 3.13, 31.83], [3.35, 8.17, 31.82], [1.22, 4.89, 31.75], [4.29, 6.41, 31.74], [1.97, 2.35, 31.12], [5.04, 8.95, 31.11], [0.34, 6.91, 30.29], [3.42, 4.25, 29.85], [1.91, 0.66, 30.13], [4.98, 0.58, 30.13], [1.7, 8.93, 29.22], [4.96, 2.23, 29.0], [2.12, 6.21, 28.48], [4.98, 4.25, 27.48], [3.28, 7.81, 28.69], [0.36, 3.06, 28.02], [4.48, 9.46, 28.53], [1.73, 1.65, 28.38], [4.84, 6.67, 28.38], [1.82, 3.87, 26.92], [3.89, 2.69, 25.86], [0.52, 9.7, 27.0], [4.86, 5.98, 26.48], [1.73, 5.79, 26.41], [1.69, 7.74, 25.84], [2.79, 0.42, 24.97], [3.61, 9.91, 26.74], [4.74, 7.86, 25.8], [5.89, 0.73, 24.89]], "relaxed_positions_A": [[1.54, 2.4, 6.74], [1.54, 0.69, 6.67], [3.07, 9.98, 7.28], [3.07, 5.07, 7.59], [3.07, 8.19, 7.52], [3.07, 3.26, 7.29], [1.54, 7.62, 8.25], [1.54, 5.69, 8.33], [0.0, 2.47, 9.24], [6.15, 0.63, 9.2], [1.54, 0.0, 10.07], [1.54, 5.05, 10.13], [1.54, 8.18, 10.11], [1.54, 3.17, 10.06], [3.07, 7.58, 10.97], [3.07, 5.66, 10.98], [1.54, 2.52, 11.87], [1.54, 0.62, 11.87], [3.07, 0.0, 12.75], [3.07, 5.03, 12.75], [3.07, 8.18, 12.75], [3.07, 3.15, 12.75], [1.54, 7.55, 13.64], [1.54, 5.66, 13.64], [0.0, 2.52, 14.53], [0.0, 0.62, 14.53], [1.54, 0.0, 15.42], [1.54, 5.03, 15.42], [1.54, 8.18, 15.42], [1.54, 3.15, 15.42], [3.07, 7.55, 16.3], [3.07, 5.66, 16.3], [1.54, 2.52, 17.19], [1.54, 0.62, 17.19], [3.07, 0.0, 18.08], [3.07, 5.03, 18.08], [3.07, 8.18, 18.08], [3.07, 3.15, 18.08], [1.54, 7.55, 18.96], [1.54, 5.66, 18.96], [-0.0, 2.51, 19.85], [6.14, 0.62, 19.85], [1.53, 0.01, 20.74], [1.55, 5.04, 20.76], [1.55, 8.18, 20.73], [1.53, 3.15, 20.71], [3.09, 7.55, 21.61], [3.09, 5.67, 21.65], [1.57, 2.49, 22.54], [1.51, 0.62, 22.51], [6.1, 0.11, 23.44], [0.01, 5.01, 23.5], [0.03, 8.25, 23.42], [6.13, 3.2, 23.13], [1.58, 7.52, 24.22], [1.56, 5.64, 24.3], [4.61, 2.4, 6.74], [4.61, 0.69, 6.67], [6.15, 9.98, 7.28], [6.15, 5.07, 7.59], [6.15, 8.19, 7.52], [6.15, 3.26, 7.29], [4.61, 7.62, 8.25], [4.61, 5.69, 8.33], [3.07, 2.47, 9.24], [3.07, 0.63, 9.2], [4.61, 0.0, 10.07], [4.61, 5.05, 10.13], [4.61, 8.18, 10.11], [4.61, 3.17, 10.06], [6.15, 7.58, 10.97], [6.15, 5.66, 10.98], [4.61, 2.52, 11.87], [4.61, 0.62, 11.87], [6.15, 0.0, 12.75], [6.15, 5.03, 12.75], [6.15, 8.18, 12.75], [6.15, 3.15, 12.75], [4.61, 7.55, 13.64], [4.61, 5.66, 13.64], [3.07, 2.52, 14.53], [3.07, 0.62, 14.53], [4.61, 0.0, 15.42], [4.61, 5.03, 15.42], [4.61, 8.18, 15.42], [4.61, 3.15, 15.42], [6.15, 7.55, 16.3], [6.15, 5.66, 16.3], [4.61, 2.52, 17.19], [4.61, 0.62, 17.19], [6.15, 0.0, 18.08], [6.15, 5.03, 18.08], [6.15, 8.18, 18.08], [6.15, 3.15, 18.08], [4.61, 7.55, 18.96], [4.61, 5.66, 18.96], [3.07, 2.51, 19.85], [3.06, 0.62, 19.84], [4.59, 0.0, 20.74], [4.62, 5.04, 20.76], [4.62, 8.18, 20.73], [4.62, 3.16, 20.7], [0.02, 7.58, 21.64], [0.01, 5.67, 21.66], [4.56, 2.48, 22.5], [4.55, 0.61, 22.5], [3.02, 10.04, 23.41], [3.1, 4.99, 23.46], [3.1, 8.18, 23.38], [3.07, 3.18, 23.27], [4.64, 7.53, 24.21], [4.64, 5.65, 24.33], [4.84, 5.0, 45.16], [4.75, 2.11, 45.14], [6.13, 3.56, 45.05], [1.27, 5.01, 44.99], [1.46, 2.21, 44.84], [0.03, 6.77, 43.76], [3.11, 4.08, 43.68], [1.48, 0.65, 43.67], [4.51, 0.89, 43.65], [1.52, 8.87, 42.86], [4.64, 2.34, 42.26], [2.17, 6.39, 42.03], [5.44, 4.85, 41.94], [3.18, 8.1, 42.05], [0.22, 3.11, 41.77], [4.22, 9.79, 42.01], [1.13, 1.34, 41.73], [4.86, 7.34, 41.24], [1.92, 3.88, 41.11], [3.28, 1.81, 40.13], [0.2, 9.31, 40.31], [4.81, 5.63, 40.23], [1.77, 5.64, 40.22], [4.73, 3.89, 39.24], [1.66, 7.37, 39.23], [5.48, 1.36, 38.61], [2.41, 9.9, 38.6], [0.28, 3.11, 38.53], [3.35, 8.15, 38.52], [1.21, 4.87, 38.44], [4.29, 6.39, 38.44], [1.96, 2.33, 37.82], [5.04, 8.93, 37.81], [0.27, 6.89, 36.85], [3.35, 4.37, 36.85], [1.81, 0.6, 36.85], [4.89, 0.6, 36.85], [1.66, 8.92, 35.89], [4.73, 2.34, 35.88], [2.41, 6.39, 35.25], [5.48, 4.87, 35.25], [3.35, 8.15, 35.17], [0.27, 3.12, 35.17], [4.29, 9.9, 35.09], [1.21, 1.36, 35.09], [5.04, 7.36, 34.46], [1.96, 3.9, 34.46], [3.35, 1.86, 33.5], [0.27, 9.4, 33.5], [4.88, 5.63, 33.5], [1.81, 5.63, 33.49], [4.73, 3.89, 32.53], [1.66, 7.37, 32.53], [5.48, 1.36, 31.9], [2.41, 9.9, 31.9], [0.28, 3.11, 31.82], [3.35, 8.15, 31.82], [1.21, 4.87, 31.74], [4.29, 6.39, 31.74], [1.96, 2.33, 31.11], [5.04, 8.93, 31.11], [0.33, 6.89, 30.29], [3.41, 4.26, 29.86], [1.91, 0.64, 30.13], [4.98, 0.55, 30.13], [1.68, 8.93, 29.21], [4.94, 2.21, 29.02], [2.1, 6.2, 28.48], [4.96, 4.23, 27.49], [3.27, 7.81, 28.7], [0.33, 3.05, 28.05], [4.47, 9.46, 28.53], [1.68, 1.62, 28.39], [4.83, 6.65, 28.4], [1.82, 3.87, 27.0], [3.83, 2.7, 25.88], [0.5, 9.68, 26.97], [4.85, 5.96, 26.5], [1.74, 5.78, 26.43], [1.69, 7.72, 25.86], [2.79, 0.42, 24.98], [3.6, 9.94, 26.74], [4.73, 7.84, 25.82], [5.93, 0.83, 24.87]], "largest_force_eV_per_A": 0.078}, "notes_on_the_results": {"warnings": ["The slab of SiC carries a field, by which its levels are put 0.24 eV higher at the interface than in its middle. The values are less sure for that.", "Alone, the slab of SiC has states deep in its gap, as a face that isn't fully reconstructed does. Its bare levels, the dipole and the work may therefore be far from a real surface's, and so may the line-up where the crystals hardly bond.", "The slab of BaAu₂O₄ carries a field, by which its levels are put 0.25 eV lower at the interface than in its middle. The values are less sure for that.", "Alone, the slab of BaAu₂O₄ has states deep in its gap, as a face that isn't fully reconstructed does. Its bare levels, the dipole and the work may therefore be far from a real surface's, and so may the line-up where the crystals hardly bond.", "The joined cell has next to no gap in r²SCAN, so the offsets depend on how the states there are filled.", "The joined cell has rearranged, moving an atom of Au in BaAu₂O₄ by 2.4 Å, and another search could end elsewhere.", "The crystals have begun to react or mix, and the values include that. These atoms have lost at least half of their shortest bonds to their own crystal, and are bonded to the other: 2 O of BaAu₂O₄ (from Au to Si).", "Alone, the slab of BaAu₂O₄ has rearranged, moving an atom of O by 1.4 Å. Its bare levels are that slab's, and the work is measured against it."]}, "run_times": ["structure search with the learned potential PET-MAD and D3 (196 atoms): 913 s on 16 vCPUs (AMD EPYC).", "r²SCAN+rVV10 potentials and edges of a bulk crystal in our DFT code, 2 runs (8 to 14 atoms): 7 to 9 s each on 16 vCPUs (AMD EPYC).", "HSE06 band edges of a bulk crystal in our DFT code, 2 runs (8 to 14 atoms): 6 to 18 s each on 16 vCPUs (AMD EPYC, Intel Xeon).", "r²SCAN+rVV10 relaxation of a slab in our DFT code, 7 runs (84 to 196 atoms): 86 to 1,514 s each on 16 vCPUs (AMD EPYC, Intel Xeon).", "r²SCAN+rVV10 single point of a slab in our DFT code, 7 runs (84 to 196 atoms): 35 to 352 s each on 16 vCPUs (AMD EPYC)."]}